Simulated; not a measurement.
{"property": "how strain changes a point defect's energies", "host": "wurtzite BeO", "formula": "BeO", "defect": "Li on a site of Be paired with a vacancy of O", "symbol": "Li_Be–v_O", "method": "Plane-wave PAW DFT, in a supercell of 300 sites with one k-point at Γ, Gaussian smearing of 0.01 eV and no symmetry, at 0 K and without vibrations, dispersion or spin–orbit coupling. Each charge starts from its own lowest site, structure and spin, which a search of many sites, rebonded shapes and random moves had found in r²SCAN and HSE06, without strain and with an older build. HSE06 relaxed the atoms to 0.005 eV/Å without strain, and to 0.01 at each strain of the series. DD-r²SCAN and r²SCAN each moved the atoms again, without strain. Each method has its own lattice and elastic constants, and its cutoff's middle is 510 eV in HSE06, 570 eV in DD-r²SCAN and 570 eV in r²SCAN. DD-r²SCAN is a dielectric-dependent global hybrid on r²SCAN, whose 33.8% of exact exchange is the inverse of r²SCAN's optical permittivity. G₀W₀ gives only the slope of the host's gap, on r²SCAN's orbitals and lattice and among 6×6×4 k-points. Each relaxed cell was searched for lower electronic states, with an open shell's net spin held. A strained one starts from the unstrained structure and magnetic order, so another form may come lower under strain. Dipoles come from the stress less the perfect supercell's, averaged over the defect's own symmetry. Charged formation energies have Kumagai and Oba's correction, with r²SCAN's static permittivity and its slope in the strain. Their dipoles take the band edge's own slope, in place of the program's estimated offset.", "known_error": "Against measurements, and as a share of their mean size, HSE06 missed the volumes of 12 dopants in Si, Ge, GaAs and diamond by 20% on average, the pressure shifts of 16 levels in Si, Ge, GaAs and InP by 19%, and the traceless dipoles of 6 defects in Si and diamond by 26%, with every clear sign right. Most of those levels' shifts are largely the band's own. No other host was checked, and so no oxide or nitride.", "definitions": "Strain and stress are positive in tension. The conventional cell's a lies along x and its b in the plane of x and y, and tensors are listed as xx, yy, zz, yz, xz and xy. The elastic dipole is minus the formation energy's slope in the strain, with the atoms' chemical potentials fixed. The relaxation volume is that energy's slope in the pressure, where 1 Å³ is 6.24 meV/GPa. It's the crystal's change of volume at a fixed number of sites. An atom's listed neighbours are only its nearest, and may leave out bonds that are over about a tenth longer. So these volumes and the series leave out the new site that a vacancy's atom may take elsewhere, which its formation volume and enthalpy would include. A charged defect's values depend on where its electrons go, and have the Fermi level tied to the valence band's top unless they name the conduction band. Where a strain splits either edge, dipoles and slopes take its mean, while the series takes the highest valence state and the lowest conduction one. Under biaxial strain the crystal is a film on the named plane with a free face, and under uniaxial stress a bar along the named direction with free sides, both by linear elasticity. Slopes are for the printed orientation under each equivalent plane or direction. The series takes at each sign the one that lowers the energy most, as if the defect could turn. Each charge is oriented and turned by itself, so the difference of two charges' printed slopes needn't be a level's. The values hold only for the printed form and its copies under the host's symmetry. Any form on an unlike site or along an unlike bond (basal instead of along c, or the reverse) wasn't strained, though it can lie close in energy and have slopes of the other sign.", "notes": ["By the search it can also take the charge -4 and -3, at which it wasn't strained."], "host_crystal": {"space_group": "P6_3mc", "a_b_c_Å": {"HSE06": [2.684, 2.684, 4.357], "DD-r²SCAN": [2.669, 2.669, 4.333], "r²SCAN": [2.691, 2.691, 4.371]}, "volume_per_atom_Å3": {"HSE06": 6.8, "DD-r²SCAN": 6.68, "r²SCAN": 6.85}, "bulk_modulus_GPa": {"HSE06": 228, "DD-r²SCAN": 240, "r²SCAN": 225}, "elastic_constants_in_HSE06_GPa": {"C11": 464, "C12": 128, "C13": 91, "C33": 503, "C44": 150, "C66": 168}, "band_gap_eV": {"HSE06": 9.65, "DD-r²SCAN": 12.01, "r²SCAN": 8.56}, "gap_under_pressure_meV_per_GPa": {"HSE06": 50.0, "DD-r²SCAN": 50.8, "r²SCAN": 49.3, "G₀W₀": 54.0}, "dipole_to_add_per_unit_charge_for_the_conduction_band_in_HSE06_eV": [12.8, 12.8, 8.6, 0.0, 0.0, 0.0]}, "states": [{"charge": 1, "net_spin_μB": 0, "structure_in_HSE06": {"point_group_within_0.1_Å": "m", "in_words": "One Li has 3 O at 1.76 to 1.78 Å, and lies on a site of Be, which in the perfect crystal has 4 neighbours at a mean 1.64 Å. A site of O, which in the perfect crystal has 4 neighbours at a mean 1.64 Å, is empty, with 1 Li at 1.70 Å, 2 Be at 2.07 Å and 1 Be at 2.27 Å from its middle. The host's other largest moves are Be by 0.62 Å, Be by 0.44 Å and Be by 0.43 Å.", "nearest_atoms_Å": ["Li -0.70 0.41 0.26", "O -2.10 -0.49 -0.32", "O -0.62 2.06 -0.32", "O -0.62 0.36 2.04", "Be 2.39 0.58 0.42", "Be 0.69 -2.36 0.42", "Be 0.69 -0.40 -2.53"]}, "Bader_charges_and_volumes_in_HSE06": "Li +0.88 e and 3.0 Å³; the perfect host's Be +1.75 e and 1.4 Å³; the perfect host's O -1.75 e and 12.2 Å³", "elastic_dipole_eV": {"HSE06": [8.1, 9.9, 12.6, -0.8, 1.3, 1.6], "DD-r²SCAN": [8.3, 10.1, 12.7, -0.8, 1.3, 1.6], "r²SCAN": [7.7, 9.5, 12.6, -0.7, 1.3, 1.5]}, "relaxation_volume_Å3": {"HSE06": 7.2, "DD-r²SCAN": 6.9, "r²SCAN": 7.1}, "relaxation_volume_with_the_Fermi_level_at_the_conduction_band_Å3": {"HSE06": 15.2, "DD-r²SCAN": 15.0, "r²SCAN": 15.0}, "slopes_of_the_formation_energy": {"meV_per_%_of_biaxial_strain": {"(0 0 1)": {"HSE06": -134, "DD-r²SCAN": -138, "r²SCAN": -128}}, "meV_per_%_of_strain_under_uniaxial_stress": {"[1 0 0], [0 1 0]": {"HSE06": -39, "DD-r²SCAN": -41, "r²SCAN": -38}, "[1 1 0]": {"HSE06": -73, "DD-r²SCAN": -75, "r²SCAN": -70}}}}, {"charge": 0, "net_spin_μB": 1, "structure_in_HSE06": {"point_group_within_0.04_Å": "m", "in_words": "One Li has 3 O at 1.79 to 1.82 Å, and lies on a site of Be, which in the perfect crystal has 4 neighbours at a mean 1.64 Å. A site of O, which in the perfect crystal has 4 neighbours at a mean 1.64 Å, is empty, with 1 Li at 1.59 Å and 3 Be at 1.79 to 1.84 Å from its middle. The largest moments, in μB, are 0.18 on Be, 0.18 on Be and 0.15 on Be.", "nearest_atoms_Å": ["Li -0.65 0.38 0.24", "Be 2.12 0.46 0.34", "Be 0.66 -2.07 0.34", "O -2.15 -0.46 -0.29", "O -0.68 2.09 -0.29", "O -0.68 0.39 2.06", "Be 0.66 -0.38 -2.09"]}, "elastic_dipole_eV": {"HSE06": [5.9, 6.6, 5.7, -0.3, 0.5, 0.6], "DD-r²SCAN": [6.0, 6.7, 5.7, -0.3, 0.5, 0.6], "r²SCAN": [5.7, 6.3, 5.4, -0.3, 0.5, 0.6]}, "relaxation_volume_Å3": {"HSE06": 4.3, "DD-r²SCAN": 4.1, "r²SCAN": 4.1}, "slopes_of_the_formation_energy": {"meV_per_%_of_biaxial_strain": {"(0 0 1)": {"HSE06": -104, "DD-r²SCAN": -107, "r²SCAN": -101}}, "meV_per_%_of_strain_under_uniaxial_stress": {"[1 0 0], [0 1 0]": {"HSE06": -35, "DD-r²SCAN": -36, "r²SCAN": -34}, "[1 1 0]": {"HSE06": -48, "DD-r²SCAN": -49, "r²SCAN": -46}}}}, {"charge": -1, "net_spin_μB": 0, "structure_in_HSE06": {"point_group_within_0.1_Å": "m", "in_words": "One Li has 3 O at 1.82 to 1.84 Å, and lies on a site of Be, which in the perfect crystal has 4 neighbours at a mean 1.64 Å. A site of O, which in the perfect crystal has 4 neighbours at a mean 1.64 Å, is empty, with 1 Li at 1.54 Å and 3 Be at 1.55 to 1.56 Å from its middle.", "nearest_atoms_Å": ["Li -0.63 0.37 0.24", "Be 1.93 0.34 0.25", "Be 0.67 -0.39 -1.80", "Be 0.67 -1.84 0.25", "O -2.18 -0.44 -0.28", "O -0.71 2.11 -0.28", "O -0.71 0.41 2.08"]}, "elastic_dipole_eV": {"HSE06": [6.3, 5.7, -1.8, 0.3, -0.5, -0.6], "DD-r²SCAN": [6.6, 5.9, -1.8, 0.3, -0.5, -0.6], "r²SCAN": [6.3, 5.6, -2.2, 0.3, -0.5, -0.6]}, "relaxation_volume_Å3": {"HSE06": 2.4, "DD-r²SCAN": 2.4, "r²SCAN": 2.3}, "relaxation_volume_with_the_Fermi_level_at_the_conduction_band_Å3": {"HSE06": -5.6, "DD-r²SCAN": -5.7, "r²SCAN": -5.6}, "slopes_of_the_formation_energy": {"meV_per_%_of_biaxial_strain": {"(0 0 1)": {"HSE06": -126, "DD-r²SCAN": -132, "r²SCAN": -127}}, "meV_per_%_of_strain_under_uniaxial_stress": {"[1 0 0], [0 1 0]": {"HSE06": -52, "DD-r²SCAN": -54, "r²SCAN": -52}, "[1 1 0]": {"HSE06": -39, "DD-r²SCAN": -41, "r²SCAN": -39}}}}], "levels": [{"transition": "(+1/0)", "above_the_valence_band_eV": {"HSE06": 4.58, "DD-r²SCAN": 5.68, "r²SCAN": 3.69}, "growth_of_its_distance_from_the_valence_band_meV_per_GPa": {"HSE06": -18, "DD-r²SCAN": -17, "r²SCAN": -18}, "growth_of_its_distance_from_the_conduction_band_meV_per_GPa": {"HSE06": 68, "DD-r²SCAN": 68, "r²SCAN": 68}}, {"transition": "(0/-1)", "above_the_valence_band_eV": {"HSE06": 4.95, "DD-r²SCAN": 6.25, "r²SCAN": 4.23}, "growth_of_its_distance_from_the_valence_band_meV_per_GPa": {"HSE06": -12, "DD-r²SCAN": -11, "r²SCAN": -11}, "growth_of_its_distance_from_the_conduction_band_meV_per_GPa": {"HSE06": 62, "DD-r²SCAN": 61, "r²SCAN": 61}}], "agreement_of_the_methods": "Each of the defect's volumes and slopes has 3 methods. Of the 18 that aren't close to zero, they agree on every sign, and their range is a median 4% of the largest size. They agree on the order of the charges' volumes.", "series_in_HSE06": {"hydrostatic_pressure": {"volume_change_%": [-1.5, 0.0, 1.5], "pressure_GPa": [3.52, 0.0, -3.31], "band_gap_eV": [9.822, 9.65, 9.482], "charge_+1": {"change_in_formation_energy_meV": [150, 0, -156], "the_same_at_the_conduction_band_meV": [322, 0, -323], "mean_distance_from_Li_to_its_3_nearest_O_Å": [1.758, 1.765, 1.773], "mean_distance_from_an_empty_site_of_O_to_its_neighbours_Å": [2.009, 2.028, 2.048]}, "charge_0": {"change_in_formation_energy_meV": [87, 0, -94], "mean_distance_from_Li_to_its_3_nearest_O_Å": [1.792, 1.802, 1.812], "mean_distance_from_an_empty_site_of_O_to_its_neighbours_Å": [1.733, 1.753, 1.772]}, "charge_-1": {"change_in_formation_energy_meV": [46, 0, -54], "mean_distance_from_Li_to_its_3_nearest_O_Å": [1.813, 1.825, 1.837], "mean_distance_from_an_empty_site_of_O_to_its_neighbours_Å": [1.537, 1.552, 1.567]}, "(+1/0)_above_the_valence_band_eV": [4.516, 4.579, 4.64], "(0/-1)_above_the_valence_band_eV": [4.909, 4.95, 4.99]}, "biaxial_strain_on_(0 0 1)": {"strain_%": [-2.0, -1.0, 0.0, 1.0, 2.0], "stress_GPa": [-12.24, -5.85, 0.0, 5.35, 10.21], "volume_change_per_unit_strain": 1.64, "band_gap_eV": [9.956, 9.838, 9.65, 9.426, 9.205], "rise_of_the_valence_top_beyond_its_mean_slope_meV": [127, 33, 0, -5, -15], "charge_+1": {"change_in_formation_energy_meV": [351, 157, 0, -149, -321], "the_same_at_the_conduction_band_meV": [657, 345, 0, -373, -766], "mean_distance_from_Li_to_its_3_nearest_O_Å": [1.747, 1.756, 1.765, 1.775, 1.786], "mean_distance_from_an_empty_site_of_O_to_its_neighbours_Å": [1.983, 2.005, 2.028, 2.052, 2.075]}, "charge_0": {"change_in_formation_energy_meV": [171, 95, 0, -112, -240], "mean_distance_from_Li_to_its_3_nearest_O_Å": [1.779, 1.79, 1.802, 1.814, 1.826], "mean_distance_from_an_empty_site_of_O_to_its_neighbours_Å": [1.716, 1.734, 1.753, 1.772, 1.792]}, "charge_-1": {"change_in_formation_energy_meV": [93, 85, 0, -129, -267], "mean_distance_from_Li_to_its_3_nearest_O_Å": [1.799, 1.812, 1.825, 1.839, 1.852], "mean_distance_from_an_empty_site_of_O_to_its_neighbours_Å": [1.521, 1.536, 1.552, 1.568, 1.584]}, "(+1/0)_above_the_valence_band_eV": [4.398, 4.517, 4.579, 4.615, 4.66], "(0/-1)_above_the_valence_band_eV": [4.872, 4.94, 4.95, 4.933, 4.923]}, "uniaxial_stress_along_[1 0 0]_unless_another_is_named": {"strain_%": [-1.0, 0.0, 1.0], "stress_GPa": [-4.33, 0.0, 4.08], "volume_change_per_unit_strain": 0.62, "band_gap_eV": [9.714, 9.65, 9.565], "rise_of_the_valence_top_beyond_its_mean_slope_meV": [18, 0, -1], "charge_+1": {"direction": ["[1 0 0]", null, "[1 1 0]"], "change_in_formation_energy_meV": [52, 0, -80], "the_same_at_the_conduction_band_meV": [116, 0, -165], "mean_distance_from_Li_to_its_3_nearest_O_Å": [1.762, 1.765, 1.771], "mean_distance_from_an_empty_site_of_O_to_its_neighbours_Å": [2.021, 2.028, 2.039]}, "charge_0": {"direction": ["[1 0 0]", null, "[1 1 0]"], "change_in_formation_energy_meV": [31, 0, -53], "mean_distance_from_Li_to_its_3_nearest_O_Å": [1.798, 1.802, 1.808], "mean_distance_from_an_empty_site_of_O_to_its_neighbours_Å": [1.747, 1.753, 1.762]}, "charge_-1": {"direction": ["[1 1 0]", null, "[1 0 0]"], "change_in_formation_energy_meV": [17, 0, -53], "mean_distance_from_Li_to_its_3_nearest_O_Å": [1.82, 1.825, 1.83], "mean_distance_from_an_empty_site_of_O_to_its_neighbours_Å": [1.544, 1.552, 1.557]}, "(+1/0)_above_the_valence_band_eV": [4.558, 4.579, 4.606], "(0/-1)_above_the_valence_band_eV": [4.936, 4.95, 4.95]}}, "run_times": ["HSE06 relaxation and search for lower states of the perfect supercell, in the DFT code (300 atoms): 28 s on one H200.", "HSE06 relaxation and search for lower states, in the DFT code, 3 runs (299 atoms): 23 to 30 s each on one H100.", "HSE06 relaxations and searches for lower states under strain of the perfect supercell, in the DFT code, 4 runs (300 atoms): 34 to 61 s each on one H200.", "HSE06 relaxations and searches for lower states under strain, in the DFT code, 3 runs (299 atoms): 119 to 139 s each on one H100.", "DD-r²SCAN relaxation and search for lower states of the perfect supercell, in the DFT code (300 atoms): 45 s on one H200.", "DD-r²SCAN relaxation and search for lower states, in the DFT code, 3 runs (299 atoms): 35 to 37 s each on one H100.", "r²SCAN relaxation and search for lower states of the perfect supercell, in the DFT code (300 atoms): 181 s on 8 vCPUs (AMD EPYC).", "r²SCAN relaxation and search for lower states, in the DFT code, 3 runs (299 atoms): 138 to 289 s each on 8 vCPUs (AMD EPYC 9755)."]}